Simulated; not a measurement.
{"series": "Adsorption of the methylsilanes on bare monoclinic HfO₂(001)", "what_changes": "the number of methyl groups", "about": "These values are gathered from the members' own records, and the series may have further members that aren't given here. A pair of members is compared in the methods that have both. The methods disagree on it if two put it in opposite orders, each by more than any stated margin, and it's otherwise too close to tell if one is within that margin. Signs are counted likewise. A percentage is null where the mean size is within the margin. Agreement between methods doesn't show that they're right.", "quantities": [{"quantity": "adsorption energy, in eV", "methods_and_checks": ["Plane-wave PAW DFT, with one adsorbate in a periodic slab's cell. A learned potential proposed the poses, r²SCAN+rVV10 relaxed the best, and the other functionals took its lowest structure, which they relaxed again on metals and left as it was elsewhere, so another form may be lower in them. Each value is for the lowest structure found in which the adsorbate stays whole, counted from the clean slab and the free adsorbate, and is negative for binding. A member that reacted in every start, or in effect in its lowest structure, is missing. Reactions weren't searched for and no barrier was calculated, so a member with no remark on a lower product may be only metastable too. Members can also differ in their cell, as each one's coverage shows, and unlike surfaces in their slab's thickness and in how fully they're ended."], "members": [{"member": "SiH4", "note": "0.9 per nm²; Si bonded to the surface's O at 1.68 Å, with 1 Hf–O bond of the slab opened; counted from a metastable form of the clean slab; the search also met a lower product of a reaction, at -1.99 eV in r²SCAN+rVV10; its class is unchecked against measurements", "r²SCAN+rVV10": -1.62, "rev-vdW-DF2": -1.21, "RPBE-D3": -0.99, "HSE06-D3": -1.75, "ωB97M-V": -1.51}, {"member": "SiHMe3", "note": "0.9 per nm²; H bonded to the surface's Hf at 2.14 Å; counted from a metastable form of the clean slab; the search also met a lower product of a reaction, at -2.36 eV in r²SCAN+rVV10; its class is unchecked against measurements", "r²SCAN+rVV10": -1.03, "rev-vdW-DF2": -0.84, "RPBE-D3": -0.81, "HSE06-D3": -1.13, "ωB97M-V": -1.05}, {"member": "SiMe4", "note": "0.9 per nm²; C bonded to the surface's Hf at 2.75 Å; counted from a metastable form of the clean slab; its class is unchecked against measurements", "r²SCAN+rVV10": -0.67, "rev-vdW-DF2": -0.48, "RPBE-D3": -0.5, "HSE06-D3": -0.77, "ωB97M-V": -0.71}], "agreement": {"margin": 0.05, "all methods": {"on_each_member's_sign": {"agree": 3, "disagree": 0}, "on_each_pair's_order": {"agree": 3, "disagree": 0}}, "rev-vdW-DF2 against r²SCAN+rVV10": {"on_each_member's_sign": {"agree": 3, "disagree": 0}, "on_each_pair's_order": {"agree": 3, "disagree": 0}, "mean_difference": 0.263, "mean_absolute_difference_as_percent_of_the_mean_size": 23.8, "mean_absolute_difference_in_changes_between_members_as_percent_of_their_mean_size": 23.2}, "RPBE-D3 against r²SCAN+rVV10": {"on_each_member's_sign": {"agree": 3, "disagree": 0}, "on_each_pair's_order": {"agree": 3, "disagree": 0}, "mean_difference": 0.34, "mean_absolute_difference_as_percent_of_the_mean_size": 30.7, "mean_absolute_difference_in_changes_between_members_as_percent_of_their_mean_size": 48.4}, "HSE06-D3 against r²SCAN+rVV10": {"on_each_member's_sign": {"agree": 3, "disagree": 0}, "on_each_pair's_order": {"agree": 3, "disagree": 0}, "mean_difference": -0.11, "mean_absolute_difference_as_percent_of_the_mean_size": 9.9, "mean_absolute_difference_in_changes_between_members_as_percent_of_their_mean_size": 3.2}, "ωB97M-V against r²SCAN+rVV10": {"on_each_member's_sign": {"agree": 3, "disagree": 0}, "on_each_pair's_order": {"agree": 3, "disagree": 0}, "mean_difference": 0.0167, "mean_absolute_difference_as_percent_of_the_mean_size": 5.1, "mean_absolute_difference_in_changes_between_members_as_percent_of_their_mean_size": 15.8}}}]}